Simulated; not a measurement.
{"material": "I4₁/amd TbAsO₄(100) on I4/mmm La₂O₂Te(101)", "family": "junctions of semiconductors and insulators", "design": {"substrate": "La2O2Te", "film": "TbAsO4", "fit": 1}, "method": "One abrupt interface between two stoichiometric slabs in vacuum, at 0 K, with the film strained to the substrate. Indices are on the axes of each space group's standard setting. Each crystal was relaxed beforehand in r²SCAN+rVV10 in VASP. The learned potential PET-MAD ranked its faces and endings, and with D3 chose the arrangement, and but for magnetic metals and some other magnets set the film's thinning and inner displacements and each slab's far face, which DFT holds as they are. r²SCAN+rVV10 in our DFT code (PAW, 480 eV, dipole correction) relaxed up to 6 Å on each side of the interface, and the same atoms of each slab alone, for up to three pairs of endings. The values are those of the pair with the highest work of separation less the cost of its two cuts, which is the potential's less what the bare slabs gain in DFT. Band edges are those of the unstrained bulk crystals in HSE06, plus any spin–orbit shift from r²SCAN in VASP, lined up by the atoms' potentials in each slab's middle, and followed to the interface along any field there.", "check_against_measurements": {"summary": "The valence offsets were compared with published measurements on 103 pairs, whatever face was measured, and the conduction offsets on 40, many of them derived from measured gaps. They were 0.91 and 0.93 eV off (root mean square). Half of the valence offsets were within 0.38 eV, but 19 missed by over 1 eV, and the worst by 3.9 eV. Sorted afterwards, those with a face that is said to be made neutral by a partly filled plane, or with a warning of a field, did no better than predicting no change, and those with a gap of over 6 eV were about 1.2 eV off. The work and the dipole are unchecked. About a fifth of the library was added after this comparison: most of its magnets, ordered alloys and semimetals, every crystal of over 24 atoms, and those with Pr, Nd or a noble gas.", "properties": {"valence offset": {"bar": "missed, with a mean error in a change of 0.92 eV, against a bar of 0.35 and 1.76 for predicting no change", "least_change_taken_as_resolved": "0.95 eV"}, "conduction offset": {"bar": "missed, with a mean error in a change of 0.70 eV, against a bar of 0.35 and 1.42 for predicting no change", "least_change_taken_as_resolved": "0.95 eV"}}}, "known_limit": "Where our DFT code holds a lanthanide's 4f shell in the core, it uses pslibrary's PAW files with an added f projector. That projector was set by agreement with VASP, so a repeat in VASP isn't wholly independent. Our DFT code often warns that a k-mesh, which is shifted off Γ, lacks the crystal's symmetry. For 107 bulk crystals with that warning, the HSE06 gaps were within 0.1 eV of VASP's. Its effect on the slabs is untested.", "warnings": ["The 4f electrons of Tb are held in the core, as for a trivalent atom, by pslibrary's PAW files with an added f projector that was set by agreement with VASP.", "Nothing tests how far the two crystals would react in time, or whether this interface could be grown. Other faces, endings or oxygen contents can give very different values."], "caution": "Some of these results are doubtful; see the notes after them.", "substrate": {"formula": "La2O2Te", "space_group": "I4/mmm", "lattice_lengths_A": [4.113, 4.113, 13.07], "face": "(101)", "cells_in_the_ending": 1, "outer_planes_before_relaxing": "La, O at 0.4 Å, Te at 1.3 Å, O at 2.3 Å", "on_the_relaxed_bare_face": "each element's outermost atom lies at a depth of 0.0 Å for La, 0.1 Å for O and 1.1 Å for Te", "hse06_gap_eV": 2.62, "r2scan_rvv10_gap_without_spin_orbit_coupling_eV": 2.46, "spin_orbit_coupling_included": true, "bare_ionisation_energy_eV": 2.99, "bare_electron_affinity_eV": 0.37}, "film": {"formula": "TbAsO4", "space_group": "I4_1/amd", "lattice_lengths_A": [7.066, 7.066, 6.319], "face": "(100)", "cells_in_the_ending": 1, "outer_planes_before_relaxing": "O₂, Tb₂As₂O₄ at 1.3 Å, O₂ at 2.6 Å", "on_the_relaxed_bare_face": "each element's outermost atom lies at a depth of 0.0 Å for O, 1.2 Å for As and 1.4 Å for Tb", "note": "The lattice lengths are the unstrained crystal's, and the bare levels the strained film's.", "hse06_gap_eV": 6.0, "r2scan_rvv10_gap_without_spin_orbit_coupling_eV": 4.71, "spin_orbit_coupling_included": true, "bare_ionisation_energy_eV": 9.16, "bare_electron_affinity_eV": 3.16}, "fit": "2 cells of TbAsO₄(100) on 3 of La₂O₂Te(101), with [011] along [1-3-1], in 84.5 Å² and 219 atoms; the film is strained by −2.4% and −3.0% in the plane and +1.7% along its normal", "values": {"valence_offset_eV": -4.53, "conduction_offset_eV": -1.14, "work_of_separation_J_per_m2": 0.63, "shortest_distance_across_A": 2.2, "interface_dipole_eV": 1.64, "alignment": "staggered (type II), with the lower conduction edge in TbAsO₄ and the higher valence edge in La₂O₂Te"}, "standard_errors": {}, "definitions": {"valence_offset_eV": "The film's valence edge less the substrate's.", "conduction_offset_eV": "The film's conduction edge less the substrate's.", "work_of_separation_J_per_m2": "The energy to part the interface into two relaxed slabs, with the film still strained.", "shortest_distance_across_A": "The shortest distance between an atom of the substrate and one of the film.", "interface_dipole_eV": "How far joining raises the film's levels against the substrate's, from where a common vacuum level puts them."}, "search": ["the learned potential PET-MAD, with D3's dispersion, relaxed 32 placings, and has a work of separation of 0.65 J/m² for this one", "La₂O₂Te ends, before relaxing and in one cell of its face, in La, O at 0.4 Å, Te at 1.3 Å, O at 2.3 Å", "TbAsO₄ ends, before relaxing and in one cell of its face, in O₂, Tb₂As₂O₄ at 1.3 Å, O₂ at 2.6 Å", "the potential has no spin, and was given Y in place of Tb"], "other_endings": [], "bonding": "shortest distance across 2.20 Å (Tb–O, the film's atom first); contacts within 1.17 times their covalent radii and 0.7 Å of both atoms' shortest: Tb–O 1.2 per nm² at 2.20 Å, O–La 4.7 per nm² at 2.58–2.84 Å, Tb–La 1.2 per nm² at 4.03 Å", "structure": {"cell_A": [[-6.17, -6.851, 0.0], [6.17, -6.851, 0.0], [0.0, 0.0, 53.76]], "symbols": "La O Te O La La O Te O La La O Te O La La O Te O La La O Te O La La O Te O La La O Te O La La O Te O La La O Te O La La O Te O La La O Te O La La O Te O La La O Te O La La O Te O La La O Te O La O O Tb Tb As As O O O O O O O O Tb Tb As As O O O O O O O O Tb Tb As As O O O O O O O O Tb Tb As As O O O O O O O O Tb Tb As As O O O O O O O O Tb Tb As As O O O O O O O O Tb Tb As As O O O O O O O O Tb Tb As As O O O O O O O O Tb Tb As As O O O O O O O O Tb Tb As As O O O O O O O O Tb Tb As As O O O O O O O O Tb Tb As As O O O O O O", "substrate_atoms": 75, "positions_from_the_learned_potential_A": [[-2.06, -6.45, 6.64], [-0.0, -5.45, 6.77], [4.11, -8.89, 7.7], [-2.06, -5.72, 8.74], [0.0, -4.55, 8.99], [-0.0, -0.61, 10.37], [-0.0, -6.27, 10.67], [-2.06, -3.15, 11.65], [-0.0, -0.03, 12.63], [0.0, -5.74, 12.98], [-0.0, -1.79, 14.23], [4.11, -7.5, 14.59], [-2.06, -4.38, 15.57], [-0.0, -1.26, 16.55], [4.11, -6.98, 16.91], [-0.0, -3.02, 18.15], [4.11, -8.73, 18.51], [-2.06, -5.62, 19.49], [0.02, -2.48, 20.43], [4.11, -8.14, 20.75], [-0.02, -4.2, 22.15], [-2.07, -3.01, 22.31], [-2.03, -6.75, 23.66], [-0.13, -3.3, 24.27], [4.09, -9.06, 24.42], [2.06, -6.45, 6.64], [4.11, -5.45, 6.77], [-4.11, -8.89, 7.7], [2.06, -5.72, 8.74], [-2.06, -11.4, 8.99], [-2.06, -7.46, 10.37], [4.11, -6.27, 10.67], [2.06, -3.15, 11.65], [-2.06, -6.88, 12.63], [4.11, -5.74, 12.98], [-2.06, -8.64, 14.23], [-4.11, -7.5, 14.59], [2.06, -4.38, 15.57], [-2.06, -8.12, 16.55], [-4.11, -6.98, 16.91], [-2.06, -9.87, 18.15], [-4.11, -8.73, 18.51], [2.06, -5.62, 19.49], [-2.06, -9.35, 20.47], [-4.11, -8.2, 20.82], [-2.04, -11.03, 22.28], [2.06, -3.06, 22.44], [2.04, -6.71, 23.24], [-2.02, -10.21, 24.54], [1.98, -2.45, 24.67], [-0.0, -13.3, 6.64], [-4.11, -5.45, 6.77], [0.0, -8.89, 7.7], [0.0, -12.57, 8.74], [2.06, -11.4, 8.99], [2.06, -7.46, 10.37], [-4.11, -6.27, 10.67], [-0.0, -10.0, 11.65], [2.06, -6.88, 12.63], [-4.11, -5.74, 12.98], [2.06, -8.64, 14.23], [0.0, -7.5, 14.59], [0.0, -11.23, 15.57], [2.06, -8.12, 16.55], [0.0, -6.98, 16.91], [2.06, -9.87, 18.15], [-0.0, -8.73, 18.51], [-0.0, -12.47, 19.49], [2.04, -9.34, 20.42], [-0.0, -8.19, 20.8], [2.06, -11.06, 22.15], [0.01, -9.89, 22.44], [0.02, -13.58, 23.4], [2.15, -10.14, 24.25], [0.1, -9.19, 24.64], [3.88, -7.44, 47.12], [-1.47, -10.86, 47.12], [0.39, -4.01, 45.75], [2.02, -7.44, 45.75], [-1.15, -7.44, 45.93], [3.56, -4.01, 45.93], [0.01, -6.2, 45.94], [2.41, -5.25, 45.93], [0.01, -8.68, 45.93], [2.41, -9.62, 45.93], [-1.64, -10.86, 44.52], [4.06, -7.44, 44.52], [0.88, -4.02, 43.55], [1.53, -7.43, 43.55], [3.56, -7.44, 42.27], [-1.14, -4.01, 42.27], [1.95, -4.01, 42.25], [0.47, -7.44, 42.25], [3.04, -9.6, 42.25], [-0.62, -8.71, 42.25], [3.04, -5.28, 42.25], [-0.62, -6.17, 42.25], [1.53, -7.44, 40.96], [0.89, -4.01, 40.96], [3.97, -7.44, 39.98], [-1.55, -10.86, 39.98], [0.45, -10.86, 38.68], [1.97, -7.44, 38.68], [-1.14, -7.44, 38.68], [3.56, -4.01, 38.68], [-0.02, -6.19, 38.68], [2.44, -5.26, 38.68], [-0.02, -8.69, 38.68], [2.44, -9.61, 38.68], [-1.55, -10.86, 37.37], [3.97, -7.44, 37.37], [0.89, -10.86, 36.39], [1.53, -7.44, 36.39], [3.54, -7.44, 35.08], [-1.12, -4.01, 35.08], [1.95, -4.01, 35.08], [0.47, -7.44, 35.08], [3.06, -9.61, 35.08], [-0.64, -8.69, 35.08], [3.06, -5.26, 35.08], [-0.64, -6.19, 35.08], [1.53, -7.44, 33.78], [0.89, -4.01, 33.78], [3.97, -7.44, 32.8], [-1.55, -10.86, 32.8], [0.48, -10.86, 31.55], [1.94, -7.44, 31.56], [-1.14, -7.44, 31.51], [3.56, -4.01, 31.51], [-0.05, -6.17, 31.46], [2.47, -5.28, 31.45], [-0.04, -8.71, 31.5], [2.46, -9.59, 31.5], [-1.53, -10.85, 30.21], [3.99, -7.46, 30.21], [1.0, -10.8, 29.17], [1.44, -7.54, 29.22], [3.48, -7.45, 28.09], [-1.05, -4.03, 28.04], [1.98, -4.01, 27.98], [0.47, -7.46, 27.83], [3.13, -9.63, 27.61], [-0.7, -8.67, 27.61], [3.09, -5.28, 27.99], [-0.64, -6.19, 27.89], [1.58, -7.49, 26.6], [0.74, -10.85, 26.6], [-2.29, -7.44, 47.12], [-1.47, -4.01, 47.12], [0.39, -10.86, 45.75], [-4.15, -7.44, 45.75], [5.02, -7.44, 45.93], [-2.61, -4.01, 45.93], [0.01, -13.05, 45.94], [-3.76, -5.25, 45.93], [0.01, -1.83, 45.93], [2.41, -2.77, 45.93], [-1.64, -4.01, 44.52], [-2.11, -7.44, 44.52], [0.88, -10.87, 43.55], [-4.64, -7.43, 43.55], [-2.61, -7.44, 42.27], [-1.14, -10.86, 42.27], [1.95, -10.86, 42.25], [0.47, -0.59, 42.25], [-3.13, -9.6, 42.25], [-0.62, -1.85, 42.25], [-3.13, -5.28, 42.25], [5.55, -6.17, 42.25], [-4.64, -7.44, 40.96], [0.89, -10.86, 40.96], [-2.2, -7.44, 39.98], [-1.55, -4.01, 39.98], [0.45, -4.01, 38.68], [-4.2, -7.44, 38.68], [5.03, -7.44, 38.68], [-2.61, -4.01, 38.68], [-0.02, -13.04, 38.68], [-3.73, -5.26, 38.68], [-0.02, -1.84, 38.68], [2.44, -2.76, 38.68], [-1.55, -4.01, 37.37], [-2.2, -7.44, 37.37], [0.89, -4.01, 36.39], [-4.64, -7.44, 36.39], [-2.63, -7.44, 35.08], [-1.12, -10.86, 35.08], [1.95, -10.86, 35.08], [0.47, -0.59, 35.08], [-3.11, -9.61, 35.08], [-0.64, -1.84, 35.08], [-3.11, -5.26, 35.08], [5.53, -6.19, 35.08], [-4.64, -7.44, 33.78], [0.89, -10.86, 33.78], [-2.2, -7.44, 32.8], [-1.55, -4.01, 32.8], [0.47, -4.01, 31.57], [-4.22, -7.44, 31.54], [5.04, -7.44, 31.53], [-2.62, -4.01, 31.51], [-0.04, -13.02, 31.47], [-3.7, -5.28, 31.47], [-0.03, -1.86, 31.49], [2.47, -2.75, 31.48], [-1.58, -3.98, 30.19], [-2.19, -7.46, 30.19], [0.93, -3.99, 29.29], [-4.73, -7.41, 29.19], [-2.67, -7.4, 28.01], [-1.07, -10.88, 28.04], [1.95, -10.85, 27.76], [0.46, -0.6, 27.82], [-3.05, -9.61, 27.92], [-0.7, -1.84, 27.76], [-3.09, -5.25, 27.76], [5.49, -6.21, 27.75], [-4.55, -7.55, 26.61], [0.94, -3.96, 26.68]], "relaxed_positions_A": [[-2.06, -6.45, 6.64], [-0.0, -5.45, 6.77], [4.11, -8.89, 7.7], [-2.06, -5.72, 8.74], [0.0, -4.55, 8.99], [-0.0, -0.61, 10.37], [-0.0, -6.27, 10.67], [-2.06, -3.15, 11.65], [0.0, -0.03, 12.63], [0.0, -5.74, 12.98], [0.0, -1.79, 14.23], [4.11, -7.5, 14.59], [-2.06, -4.38, 15.57], [0.0, -1.26, 16.55], [4.11, -6.98, 16.91], [0.0, -3.02, 18.15], [4.11, -8.73, 18.51], [-2.06, -5.62, 19.49], [0.05, -2.52, 20.49], [4.12, -8.2, 20.78], [0.03, -4.26, 22.18], [-2.04, -3.1, 22.35], [-2.05, -6.83, 23.6], [-0.06, -3.34, 24.3], [4.13, -9.12, 24.45], [2.06, -6.45, 6.64], [4.11, -5.45, 6.77], [-4.11, -8.89, 7.7], [2.06, -5.72, 8.74], [-2.06, -11.4, 8.99], [-2.06, -7.46, 10.37], [4.11, -6.27, 10.67], [2.06, -3.15, 11.65], [-2.06, -6.88, 12.63], [4.11, -5.74, 12.98], [-2.06, -8.64, 14.23], [-4.11, -7.5, 14.59], [2.06, -4.38, 15.57], [-2.06, -8.12, 16.55], [-4.11, -6.98, 16.91], [-2.06, -9.87, 18.15], [-4.11, -8.73, 18.51], [2.06, -5.62, 19.49], [-2.04, -9.39, 20.47], [-4.1, -8.22, 20.85], [-2.02, -11.19, 21.96], [2.2, -3.14, 22.52], [2.12, -6.72, 23.31], [-1.93, -10.04, 25.67], [2.03, -2.48, 24.74], [-0.0, -13.3, 6.64], [-4.11, -5.45, 6.77], [0.0, -8.89, 7.7], [0.0, -12.57, 8.74], [2.06, -11.4, 8.99], [2.06, -7.46, 10.37], [-4.11, -6.27, 10.67], [0.0, -10.0, 11.65], [2.06, -6.88, 12.63], [-4.11, -5.74, 12.98], [2.06, -8.64, 14.23], [0.0, -7.5, 14.59], [0.0, -11.23, 15.57], [2.06, -8.12, 16.55], [0.0, -6.98, 16.91], [2.06, -9.87, 18.15], [0.0, -8.73, 18.51], [0.0, -12.47, 19.49], [2.02, -9.37, 20.49], [0.0, -8.2, 20.83], [2.05, -11.1, 22.19], [-0.11, -9.96, 22.53], [0.02, -13.64, 23.35], [2.15, -10.13, 24.26], [0.14, -9.14, 24.69], [3.83, -7.41, 47.12], [-1.52, -10.83, 47.11], [0.34, -3.98, 45.75], [1.97, -7.41, 45.74], [-1.2, -7.41, 45.92], [3.51, -3.98, 45.92], [-0.04, -6.17, 45.93], [2.35, -5.22, 45.92], [-0.04, -8.65, 45.92], [2.35, -9.6, 45.92], [-1.69, -10.84, 44.52], [4.0, -7.41, 44.52], [0.83, -3.99, 43.55], [1.48, -7.41, 43.54], [3.5, -7.41, 42.27], [-1.19, -3.98, 42.27], [1.89, -3.99, 42.25], [0.42, -7.41, 42.24], [2.98, -9.57, 42.24], [-0.68, -8.68, 42.24], [2.99, -5.25, 42.24], [-0.68, -6.14, 42.24], [1.48, -7.41, 40.96], [0.83, -3.98, 40.96], [3.92, -7.41, 39.98], [-1.61, -10.84, 39.98], [0.4, -10.84, 38.67], [1.91, -7.41, 38.67], [-1.19, -7.41, 38.67], [3.5, -3.98, 38.67], [-0.08, -6.16, 38.67], [2.39, -5.23, 38.67], [-0.08, -8.66, 38.67], [2.39, -9.59, 38.67], [-1.61, -10.84, 37.36], [3.92, -7.41, 37.36], [0.83, -10.84, 36.38], [1.48, -7.41, 36.38], [3.48, -7.41, 35.08], [-1.17, -3.98, 35.08], [1.89, -3.98, 35.08], [0.42, -7.41, 35.08], [3.01, -9.59, 35.08], [-0.7, -8.66, 35.08], [3.01, -5.24, 35.08], [-0.7, -6.16, 35.08], [1.48, -7.41, 33.77], [0.83, -3.98, 33.77], [3.92, -7.41, 32.79], [-1.61, -10.84, 32.79], [0.41, -10.83, 31.42], [1.9, -7.4, 31.51], [-1.2, -7.4, 31.49], [3.54, -3.99, 31.46], [-0.1, -6.14, 31.51], [2.42, -5.25, 31.5], [-0.11, -8.67, 31.47], [2.41, -9.56, 31.52], [-1.58, -10.9, 30.15], [3.94, -7.42, 30.2], [1.0, -10.75, 29.17], [1.46, -7.39, 29.26], [3.46, -7.4, 28.03], [-1.11, -4.01, 27.99], [1.9, -3.97, 28.04], [0.44, -7.43, 27.91], [3.11, -9.6, 27.59], [-0.71, -8.65, 27.97], [2.98, -5.25, 27.89], [-0.66, -6.16, 27.83], [1.5, -7.58, 26.63], [0.78, -10.79, 26.56], [-2.34, -7.41, 47.12], [-1.52, -3.98, 47.11], [0.34, -10.84, 45.75], [-4.2, -7.41, 45.74], [4.97, -7.41, 45.92], [-2.66, -3.98, 45.92], [-0.04, -13.02, 45.93], [-3.82, -5.22, 45.92], [-0.04, -1.8, 45.92], [2.35, -2.75, 45.92], [-1.69, -3.99, 44.52], [-2.17, -7.41, 44.52], [0.83, -10.84, 43.55], [-4.69, -7.41, 43.54], [-2.67, -7.41, 42.27], [-1.19, -10.84, 42.27], [1.89, -10.84, 42.25], [0.42, -0.56, 42.24], [-3.18, -9.57, 42.24], [-0.68, -1.83, 42.24], [-3.18, -5.25, 42.24], [5.49, -6.14, 42.24], [-4.69, -7.41, 40.96], [0.83, -10.84, 40.96], [-2.25, -7.41, 39.98], [-1.61, -3.98, 39.98], [0.4, -3.98, 38.67], [-4.26, -7.41, 38.67], [4.98, -7.41, 38.67], [-2.67, -3.98, 38.67], [-0.08, -13.01, 38.67], [-3.78, -5.23, 38.67], [-0.08, -1.81, 38.67], [2.39, -2.73, 38.67], [-1.61, -3.99, 37.36], [-2.25, -7.41, 37.36], [0.83, -3.99, 36.38], [-4.69, -7.41, 36.38], [-2.69, -7.41, 35.08], [-1.17, -10.84, 35.08], [1.89, -10.84, 35.08], [0.42, -0.56, 35.08], [-3.16, -9.59, 35.08], [-0.7, -1.81, 35.08], [-3.16, -5.24, 35.08], [5.47, -6.16, 35.08], [-4.69, -7.41, 33.77], [0.83, -10.84, 33.77], [-2.25, -7.41, 32.79], [-1.61, -3.98, 32.79], [0.42, -3.98, 31.53], [-4.27, -7.41, 31.47], [4.99, -7.41, 31.51], [-2.67, -3.97, 31.5], [-0.09, -13.0, 31.53], [-3.76, -5.24, 31.5], [-0.09, -1.82, 31.49], [2.43, -2.72, 31.46], [-1.64, -3.95, 30.18], [-2.26, -7.34, 30.19], [0.81, -4.1, 29.32], [-4.8, -7.31, 29.19], [-2.69, -7.41, 27.96], [-1.25, -10.8, 27.62], [1.92, -10.81, 27.77], [0.43, -0.54, 27.79], [-3.2, -9.55, 28.27], [-0.72, -1.79, 27.77], [-3.13, -5.23, 27.76], [5.46, -6.16, 27.69], [-4.58, -7.56, 26.6], [0.9, -3.82, 26.73]], "largest_force_eV_per_A": 0.047}, "notes_on_the_results": {"warnings": ["In the slab of TbAsO₄, the elements' potentials have shifted from the bulk's by amounts that differ by 0.42 eV, and their mean places its edges.", "The joined cell has rearranged, moving an atom of O in La₂O₂Te by 1.4 Å, and another search could end elsewhere."]}, "run_times": ["structure search with the learned potential PET-MAD and D3 (219 atoms): 682 s on 16 vCPUs (AMD EPYC).", "r²SCAN+rVV10 potentials and edges of a bulk crystal in our DFT code, 2 runs (5 to 12 atoms): 6 to 10 s each on 16 vCPUs (AMD EPYC).", "HSE06 band edges of a bulk crystal in our DFT code (5 atoms): 17 s on 16 vCPUs (Intel Xeon).", "HSE06 band edges of a bulk crystal in our DFT code (12 atoms): 72 s on 16 vCPUs (AMD EPYC).", "r²SCAN+rVV10 relaxation of a slab in our DFT code, 3 runs (75 to 219 atoms): 85 to 849 s each on 16 vCPUs (Intel Xeon).", "r²SCAN+rVV10 single point of a slab in our DFT code, 3 runs (75 to 219 atoms): 50 to 131 s each on 16 vCPUs (AMD EPYC, Intel Xeon)."]}